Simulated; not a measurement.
{"reaction": "Si(CH3)3(N(CH3)2) + PH3 → CH3N(CH3)Si(CH3)2PH2 + CH4", "what": "Protolysis in the gas: the PH2 of PH3 takes the place of CH3 on Si, and that leaves with its H.", "about": "One reaction of two uncharged molecules in the gas. The first is a precursor for atomic layer or chemical vapour deposition, a fragment of one or the product of its earlier exchanges, and the other a co-reactant, etchant, by-product or radical that it may meet. Such reactions run where doses overlap, and are only analogues of those on a surface. The reaction was listed by rule, so the same pair may react faster in another way, and its molecules may never have been made. Each is taken as a monomer, though some, such as BH3 and many of Al's, dimerise. Formulas show which atoms are joined, and no multiple bonds.", "method": {"program": "PySCF 2.15.1, in Gaussian basis sets with density fitting. Elements beyond Kr have scalar-relativistic core potentials, and lighter ones no relativity.", "search": "The learned potential OrbMol-v2 searched each molecule's shapes, conformers and spins. It sought the path from random guesses with the bonds half made, and by drawing the free molecules together, and followed each saddle down on both sides. Isomers of one complex are taken to interconvert freely.", "structures": "The lowest few forms of each molecule and the lowest path's saddles were relaxed in ωB97X-D3(BJ), in def2-TZVP with def2-SVP on C and H. So were that path's intermediates, and the reactants' complex and the deepest one where the potential binds them by over 34 kJ/mol, in one whole spin. That functional also gave the harmonic vibrations (by finite differences), the dipoles, the Mayer bond orders and the Hirshfeld charges, whose free atoms are spherical, spin-restricted Hartree–Fock ones.", "energies": "Single points on those structures in def2-TZVPD, with no counterpoise correction. ωB97M-V is the main method, and each molecule has the spin that is lowest in it. Open shells are unrestricted, and so is a singlet saddle, pair's complex or molecule with a partly filled d shell, where ωB97X-D3(BJ) finds that lower. Those states were tested for stability only in that functional, from which the others start. The d⁰ molecules of Cr, Ru and Os were tested too, unless a doubt says otherwise, but are taken as open shells only where all four functionals prefer that by 8 kJ/mol or more, since exact exchange favours it. Other singlet molecules are restricted and untested. r²SCAN has no exact exchange, and usually puts barriers too low. Spin–orbit coupling is left out, but for the levels of free O, OH and halogen atoms, which are from separate first-order PBE0 runs in our DFT code.", "CCSD(T)": "On restricted Hartree–Fock orbitals with a frozen core, in def2-TZVPP, plus MP2's change on going to def2-QZVPP. It isn't extrapolated to a complete basis. Transition metals' outer s and p shells, and the d shells of Ga to Br and In to I, are correlated in these valence bases with no counterpoise correction, which overbinds their saddles and complexes (by up to 26 kJ/mol, or 39%, in a few tests in MP2).", "thermal_terms": "Ideal gases at 1 bar, of rigid rotors with unscaled harmonic vibrations, each in one conformer. The entropy of modes under about 100 cm⁻¹ is damped by Grimme's formula. All the methods share these terms.", "rates": "Transition-state theory from the free reactants over each saddle, with Eckart's tunnelling. That is in series with their meeting, as hard spheres 5 Å across, and with the products' parting, by detailed balance with such a meeting (or for a single product, with its falling apart at kT/h). They're forward rates, in the limit of high pressure, with any complex in a steady state. An error of 10 kJ/mol changes one eightfold at 300 °C. The shared entropies' error can be tenfold too, and isn't in the spread."}, "known_errors": ["Against measurements on small molecules, ωB97M-V missed three of our five marks. Its reaction enthalpies are off by 7 kJ/mol on average (8%) in 27 cases with no transition metal, which passed, and by 20 (24%) in 14 with one, which missed. Its 16 rates of abstraction are off threefold on average, which passed. Its 12 other rates are off twentyfold, and their changes between like cases by 106%, which missed. The worst are its only two of transition metals: Ti(NMe2)4 with NH3 is ten million times too slow, for no known reason, and Fe(CO)4 with H2, which changes spin, 20,000 times too fast. Its 20 activation energies are off by 7 kJ/mol (42%), which missed. In that order CCSD(T), which lacks that Ti case, is off by 6%, 16%, elevenfold, eightfold and 21%. Four more cases have no calculated rate. Nearly all the rates are of silanes and germanes, and none is of Mo, W, Ru, Rh or Ir, nor of an exchange between centres, a silylation, an addition to an oxo or a transfer of O.", "In 47 random cases with a rate, most of them small, a separate search from other random starts gave one over ten times higher in 1 (2%), by 300,000 times, and over ten times lower in 2.", "DFT refines only the potential's lowest saddle for a stage, unless that fails. "], "molecules": {"Si(CH3)3(N(CH3)2)": {"spin": "singlet", "reacting_bonds": ["Si–C 1.87 Å, order 1.13"], "charges_e": ["Si +0.41"], "dipole_D": 0.31, "symmetry_number": 1}, "PH3": {"spin": "singlet", "reacting_bonds": ["H–P 1.42 Å, order 0.98"], "dipole_D": 0.72, "symmetry_number": 3}, "CH3N(CH3)Si(CH3)2PH2": {"spin": "singlet", "reacting_bonds": ["Si–P 2.26 Å, order 1.05"], "charges_e": ["Si +0.35"], "dipole_D": 1.59, "symmetry_number": 1}, "CH4": {"spin": "singlet", "reacting_bonds": ["H–C 1.10 Å, order 1.00"], "dipole_D": 0.0, "symmetry_number": 12}}, "reaction_enthalpy_at_298_K_kJ_mol": {"ωB97M-V": -21.8, "PW6B95-D3(BJ)": -29.5, "PBE0-D3(BJ)": -31.9, "r²SCAN-D4": -30.2, "CCSD(T)": -25.0, "range": "10.1 kJ/mol, 36% of their mean size", "signs": "agree"}, "of_which_zero_point_kJ_mol": 5.9, "reaction_entropy_at_298_K_J_mol_K": -14.2, "ωB97M-V_reaction_free_energy_at_1_bar_kJ_mol": {"100 °C": -16.5, "200 °C": -15.1, "300 °C": -13.7, "400 °C": -12.2}, "paths": [{"whole_spin": "singlet", "tries": 160, "path": "The lowest found. A lower one may exist.", "stages": [{"saddle_between": "the reactants' complex and the products' complex, by descents in DFT", "imaginary_mode_cm-1": "997i", "enthalpy_over_the_free_reactants_at_298_K_kJ_mol": {"ωB97M-V": 264.4, "PW6B95-D3(BJ)": 252.2, "PBE0-D3(BJ)": 239.6, "r²SCAN-D4": 240.0, "CCSD(T)": 267.7, "range": "28.1 kJ/mol, 11% of their mean size", "signs": "agree"}, "of_which_zero_point_kJ_mol": 4.3, "entropy_at_298_K_J_mol_K": -171.7, "parting": ["Si–C 2.22 Å, order 0.52", "H–P 1.94 Å, order 0.35"], "forming": ["Si–P 2.78 Å, order 0.41", "H–C 1.30 Å, order 0.47"], "other_bonds_between_the_two": ["Si–H 1.76 Å, order 0.22"], "charge_on_the_first_reactants_atoms_e": 0.23, "structure_Å": "C 0.00 0.00 0.00; H 0.45 0.15 -0.99; H -0.95 -0.56 -0.14; H 0.68 -0.65 0.58; N -0.21 1.26 0.69; C -0.84 1.04 1.98; H -0.19 0.43 2.63; H -1.03 1.99 2.49; H -1.81 0.50 1.88; Si -0.41 2.76 -0.18; C -2.46 2.13 -0.73; H -3.31 2.53 -1.30; H -2.15 1.18 -1.20; H -2.79 1.97 0.31; C -0.35 4.07 1.14; H 0.15 3.70 2.05; H 0.21 4.94 0.76; H -1.36 4.42 1.40; C 0.81 2.63 -1.59; H 0.31 2.35 -2.53; H 1.27 3.62 -1.75; H 1.60 1.90 -1.37; P -1.22 4.95 -1.68; H -2.49 5.36 -1.18; H -1.86 3.23 -1.05; H -1.77 4.45 -2.90"}]}], "rates": {"°C": [100, 200, 300, 400], "log10_rate_constant_cm3_per_molecule_and_s": {"ωB97M-V": [-52.1, -44.1, -38.9, -35.2], "PW6B95-D3(BJ)": [-50.4, -42.8, -37.8, -34.2], "PBE0-D3(BJ)": [-48.6, -41.4, -36.7, -33.3], "r²SCAN-D4": [-48.6, -41.4, -36.7, -33.3], "CCSD(T)": [-52.5, -44.5, -39.2, -35.4], "range": [3.9, 3.1, 2.5, 2.1]}, "ωB97M-V_log10_chance_per_collision": [-42.7, -34.8, -29.6, -25.9], "ωB97M-V_limited_at_300_°C_by": "a saddle", "ωB97M-V_tunnelling_factor_at_the_highest_saddle": [2.0, 1.5, 1.3, 1.2]}, "run_times": ["search over shapes, conformers and spins, with the learned potential OrbMol-v2, 4 runs (4 to 22 atoms): 9 to 74 s each on 4 vCPUs (AMD EPYC, Intel Xeon).", "ωB97X-D3(BJ) relaxations and vibrations, and single points in four functionals, in PySCF, 2 runs (21 to 22 atoms): 660 to 918 s each on 8 vCPUs (AMD EPYC).", "ωB97X-D3(BJ) relaxations and vibrations, and single points in four functionals, in PySCF, 2 runs (4 to 5 atoms): 15 to 21 s each on 4 vCPUs (AMD EPYC).", "search for a reaction's path, with the learned potential OrbMol-v2, 2 runs (26 atoms): 1,226 to 1,828 s each on 16 vCPUs (AMD EPYC).", "ωB97X-D3(BJ) saddle search and vibrations, and single points in four functionals, in PySCF (26 atoms): 3,808 s on 8 vCPUs (AMD EPYC).", "CCSD(T) in a triple-zeta basis, and MP2 in that and a quadruple-zeta one, in PySCF, 3 runs (21 to 26 atoms): 2,165 to 5,077 s each on 32 vCPUs (AMD EPYC).", "CCSD(T) in a triple-zeta basis, and MP2 in that and a quadruple-zeta one, in PySCF, 2 runs (4 to 5 atoms): 7 s each on 4 vCPUs (AMD EPYC)."]}